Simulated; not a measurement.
{"material": "amorphous Si₈₅Sc₁₅ oxide", "family": "silicate, aluminate and oxynitride glasses", "design": {"Al": 0, "Mg": 0, "Sr": 0, "La": 0, "Y": 0, "Sc": 15, "Ta": 0, "Ti": 0, "nitrogen": 0}, "nominal_atomic_percent": {"Si": 29.06, "Sc": 5.13, "O": 65.81}, "method": "One small cell of this glass, which a learned potential quenched from the melt. r²SCAN in the DFT code relaxed the atoms without spin, in a cell whose volume the potential had set, and HSE06 was run on the result. A gap lies between a cell's highest filled and lowest empty levels at Γ, so tail and defect states count. The formation energy is from the elements' crystals and O₂ and N₂ molecules, with no correction. The quench is many orders of magnitude faster than any real melt's, and the glass has no hydrogen or pores, so a deposited film may be denser or lighter. This composition may crystallise or unmix when it is really melted.", "check_against_measurements": "None of these values has been checked against measurements.", "atoms_in_the_cell": {"O": 52, "Sc": 4, "Si": 23}, "shows_crystalline_order": false, "formation_energy_ev_per_atom": -3.006, "r2scan_gap_ev": 4.692, "hse06_gap_ev": 5.932, "relaxation": {"converged": true, "steps": 8, "energy_change_ev": -0.091, "largest_force_left_ev_per_angstrom": 0.031}, "structure_from_the_learned_potential": {"cubic_cell_side_angstrom": 10.576, "positions_angstrom": {"O": [[4.68, 0.508, 7.995], [6.422, 3.568, 9.183], [8.986, 9.052, 9.32], [9.353, 8.758, 3.094], [3.991, 6.307, 0.353], [1.289, 2.33, 5.731], [0.333, 5.695, 8.71], [6.533, 1.346, 6.173], [3.125, 2.896, 7.548], [4.373, 4.867, 2.68], [8.152, 10.32, 7.332], [4.663, 2.715, 0.208], [4.381, 9.217, 1.338], [8.281, 5.294, 8.859], [8.239, 0.963, 9.816], [3.307, 8.012, 5.878], [9.292, 1.64, 5.804], [4.62, 8.786, 3.798], [7.734, 5.344, 4.805], [1.71, 2.647, 10.286], [1.982, 3.818, 2.746], [2.684, 6.041, 4.138], [2.638, 0.725, 1.864], [5.728, 7.073, 2.108], [9.833, 8.848, 5.661], [1.358, 6.454, 6.38], [5.395, 9.58, 6.116], [5.658, 6.983, 5.362], [3.446, 3.698, 4.953], [6.178, 4.851, 0.871], [4.272, 8.412, 9.065], [7.289, 2.554, 0.994], [0.774, 8.16, 8.244], [9.996, 2.194, 0.599], [1.248, 8.153, 4.201], [6.424, 4.925, 6.93], [7.886, 10.461, 4.507], [5.654, 6.192, 8.976], [2.885, 6.362, 8.574], [7.801, 7.179, 6.789], [6.399, 9.799, 9.41], [9.592, 4.884, 6.639], [0.179, 1.525, 3.465], [9.951, 6.45, 4.375], [1.803, 9.177, 0.501], [3.836, 1.237, 5.657], [6.807, 9.351, 2.425], [8.627, 0.432, 1.903], [3.725, 0.144, 10.109], [10.05, 3.238, 8.727], [9.929, 3.772, 4.398], [0.404, 0.715, 9.13]], "Sc": [[3.455, 2.18, 9.353], [0.434, 9.441, 9.732], [9.264, 8.273, 7.362], [1.312, 2.175, 1.98]], "Si": [[2.142, 7.162, 5.129], [1.417, 6.67, 7.989], [4.212, 6.808, 9.393], [5.393, 8.607, 2.413], [8.193, 9.903, 3.016], [5.106, 0.58, 6.397], [10.202, 8.071, 4.313], [9.69, 4.743, 8.238], [7.9, 10.219, 8.984], [8.01, 0.67, 5.92], [6.894, 6.14, 5.952], [0.258, 2.211, 9.704], [6.11, 3.376, 0.212], [3.086, 4.563, 3.622], [8.485, 1.528, 0.751], [3.061, 10.074, 0.951], [4.779, 8.322, 5.316], [2.891, 2.571, 5.987], [10.487, 2.282, 4.844], [5.018, 5.759, 1.52], [9.331, 5.107, 5.042], [6.693, 5.019, 8.513], [4.81, 9.913, 9.152]]}}, "structure_relaxed_by_dft": {"cubic_cell_side_angstrom": 10.576, "positions_angstrom": {"O": [[4.667, 0.556, 8.025], [6.493, 3.641, 9.21], [8.986, 9.077, 9.301], [9.39, 8.776, 3.093], [4.008, 6.346, 0.352], [1.265, 2.325, 5.704], [0.411, 5.619, 8.686], [6.493, 1.32, 6.149], [3.083, 2.88, 7.549], [4.279, 4.783, 2.614], [8.151, 10.328, 7.308], [4.676, 2.752, 0.157], [4.368, 9.193, 1.372], [8.344, 5.352, 8.858], [8.225, 0.989, 9.792], [3.314, 7.97, 5.833], [9.237, 1.676, 5.776], [4.702, 8.91, 3.853], [7.738, 5.341, 4.78], [1.689, 2.623, 10.292], [1.899, 3.745, 2.805], [2.644, 5.991, 4.117], [2.653, 0.735, 1.9], [5.633, 7.029, 2.248], [9.895, 8.899, 5.659], [1.373, 6.46, 6.379], [5.361, 9.55, 6.226], [5.677, 6.984, 5.356], [3.44, 3.667, 4.958], [6.168, 4.877, 0.893], [4.273, 8.441, 9.073], [7.274, 2.563, 1.0], [0.76, 8.111, 8.268], [9.982, 2.176, 0.594], [1.268, 8.147, 4.181], [6.467, 4.954, 6.947], [7.864, 10.45, 4.482], [5.698, 6.242, 8.986], [2.936, 6.372, 8.554], [7.848, 7.183, 6.743], [6.406, 9.82, 9.396], [9.588, 4.879, 6.628], [0.119, 1.481, 3.466], [9.957, 6.483, 4.431], [1.808, 9.219, 0.499], [3.804, 1.203, 5.671], [6.855, 9.268, 2.376], [8.597, 0.413, 1.866], [3.758, 0.163, 10.151], [10.031, 3.217, 8.72], [9.946, 3.789, 4.377], [0.397, 0.697, 9.131]], "Sc": [[3.43, 2.179, 9.354], [0.449, 9.427, 9.736], [9.281, 8.29, 7.331], [1.271, 2.133, 1.993]], "Si": [[2.138, 7.129, 5.1], [1.451, 6.649, 7.985], [4.244, 6.836, 9.398], [5.399, 8.599, 2.448], [8.205, 9.887, 2.996], [5.072, 0.565, 6.418], [10.229, 8.093, 4.317], [9.717, 4.731, 8.222], [7.908, 10.236, 8.963], [7.983, 0.676, 5.886], [6.923, 6.14, 5.934], [0.245, 2.198, 9.699], [6.121, 3.411, 0.21], [3.036, 4.502, 3.62], [8.466, 1.534, 0.732], [3.07, 10.095, 0.987], [4.795, 8.325, 5.336], [2.862, 2.549, 5.988], [10.462, 2.287, 4.819], [4.975, 5.746, 1.542], [9.332, 5.115, 5.032], [6.752, 5.079, 8.526], [4.815, 9.946, 9.164]]}}, "run_times": ["a learned potential's quench at 7 K/ps in LAMMPS, 4 melts to a run, 4 runs (398 to 400 atoms): 3,362 to 3,543 s each on 4 vCPUs (AMD EPYC).", "a learned potential's quench of 6 small cells in LAMMPS (79 atoms): 186 s on 4 vCPUs (AMD EPYC).", "r²SCAN relaxation, 6 runs (79 atoms): 48 to 94 s each on 16 vCPUs (Intel Xeon).", "r²SCAN single point, 6 runs (79 atoms): 8 to 13 s each on 16 vCPUs (Intel Xeon).", "HSE06 single point, 6 runs (79 atoms): 23 to 32 s each on 16 vCPUs (Intel Xeon)."]}